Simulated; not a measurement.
{"series": "Adsorption of InMe3 on NHx-ended silicon nitride", "what_changes": "its form and face", "about": "These values are gathered from the members' own records, and the series may have further members that aren't given here. A pair of members is compared in the methods that have both. The methods disagree on it if two put it in opposite orders, each by more than any stated margin, and it's otherwise too close to tell if one is within that margin. Signs are counted likewise. A percentage is null where the mean size is within the margin. Agreement between methods doesn't show that they're right.", "quantities": [{"quantity": "adsorption energy, in eV", "methods_and_checks": ["Plane-wave PAW DFT, with one adsorbate in a periodic slab's cell. A learned potential proposed the poses, r²SCAN+rVV10 relaxed the best, and the other functionals took its lowest structure, which they relaxed again on metals and left as it was elsewhere, so another form may be lower in them. Each value is for the lowest structure found in which the adsorbate stays whole, counted from the clean slab and the free adsorbate, and is negative for binding. A member that reacted in every start, or in effect in its lowest structure, is missing. Reactions weren't searched for and no barrier was calculated, so a member with no remark on a lower product may be only metastable too. Members can also differ in their cell, as each one's coverage shows, and unlike surfaces in their slab's thickness and in how fully they're ended."], "members": [{"member": "β-Si₃N₄(0001) with 6.0 NH₂ and 6.0 NH per nm²", "note": "0.7 per nm²; In bonded to the surface's N at 2.37 Å; its class is unchecked against measurements", "r²SCAN+rVV10": -1.08, "rev-vdW-DF2": -0.88, "RPBE-D3": -0.97, "HSE06-D3": -1.15, "ωB97M-V": -1.08}, {"member": "β-Si₃N₄(10-10) with 4.5 NH₂ and 4.5 NH per nm²", "note": "0.8 per nm²; In bonded to the surface's N at 2.35 Å; its class is unchecked against measurements", "r²SCAN+rVV10": -1.27, "rev-vdW-DF2": -1.1, "RPBE-D3": -1.11, "HSE06-D3": -1.35, "ωB97M-V": -1.31}, {"member": "amorphous Si₃N₄ with 4.3 NH₂ and 4.3 NH per nm²", "note": "0.9 per nm²; In bonded to the surface's N at 2.38 Å; counted from a metastable form of the clean slab; the search also met a lower product of a reaction, at -2.53 eV in r²SCAN+rVV10; its class is unchecked against measurements", "r²SCAN+rVV10": -1.26, "rev-vdW-DF2": -1.04, "RPBE-D3": -1.08, "HSE06-D3": -1.38, "ωB97M-V": -1.27}], "agreement": {"margin": 0.05, "all methods": {"on_each_member's_sign": {"agree": 3, "disagree": 0}, "on_each_pair's_order": {"agree": 2, "disagree": 0, "too_close_to_tell": 1}}, "rev-vdW-DF2 against r²SCAN+rVV10": {"on_each_member's_sign": {"agree": 3, "disagree": 0}, "on_each_pair's_order": {"agree": 2, "disagree": 0, "too_close_to_tell": 1}, "mean_difference": 0.197, "mean_absolute_difference_as_percent_of_the_mean_size": 16.3, "mean_absolute_difference_in_changes_between_members_as_percent_of_their_mean_size": 26.3}, "RPBE-D3 against r²SCAN+rVV10": {"on_each_member's_sign": {"agree": 3, "disagree": 0}, "on_each_pair's_order": {"agree": 2, "disagree": 0, "too_close_to_tell": 1}, "mean_difference": 0.15, "mean_absolute_difference_as_percent_of_the_mean_size": 12.5, "mean_absolute_difference_in_changes_between_members_as_percent_of_their_mean_size": 36.8}, "HSE06-D3 against r²SCAN+rVV10": {"on_each_member's_sign": {"agree": 3, "disagree": 0}, "on_each_pair's_order": {"agree": 2, "disagree": 0, "too_close_to_tell": 1}, "mean_difference": -0.09, "mean_absolute_difference_as_percent_of_the_mean_size": 7.5, "mean_absolute_difference_in_changes_between_members_as_percent_of_their_mean_size": 26.3}, "ωB97M-V against r²SCAN+rVV10": {"on_each_member's_sign": {"agree": 3, "disagree": 0}, "on_each_pair's_order": {"agree": 2, "disagree": 0, "too_close_to_tell": 1}, "mean_difference": -0.0167, "mean_absolute_difference_as_percent_of_the_mean_size": 1.4, "mean_absolute_difference_in_changes_between_members_as_percent_of_their_mean_size": 21.1}}}]}